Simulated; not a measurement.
{"material": "perovskite PbTiO₃ with 4 Zr for Ti in 8 formula units, with its cations in a quasi-random order, stress-free", "wanted": "its energy against competing phases", "series": ["perovskite ATiO₃ with 4 Zr for Ti in 8 formula units, with its cations in a quasi-random order, stress-free: A changes", "perovskite PbTiO₃ with n times 1 Zr for Ti, with its cations in a quasi-random order, stress-free: the share changes"], "method": "Plane-wave PAW DFT in VASP 6.6.1 (a patched build, r10), at 0 K and without spin, in a neutral periodic cell, Pb₈Ti₄Zr₄O₂₄. It has a cutoff of 600 eV, mostly the GW potentials, a correction for Pulay stress, and 8 k-points, moved a quarter of a step off Γ. Its cations' order is the one in that cell whose pair correlations are nearest to a random alloy's. The learned potential PET-MAD searched for distortions from 34 shaken starts, and PBEsol relaxed its lowest 3 minima and went on from the lowest. As the cell repeats, its added Zr atoms form an endless network of sites under 4 Å apart. Each functional relaxed the atoms and the lattice itself, and went on downhill wherever a vibration at Γ was unstable, alone or with a strain, whose stiffness was taken from the learned potential. So only distortions with this cell's period were tried. Each other phase has its own search and relaxations, in a cell and on a k-mesh of its own. HSE06's energies are for the r²SCAN+rVV10 structures, as PBEsol's on a fine k-mesh plus the hybrid's change from it on a coarse one.", "definitions": "A formula unit is that of the undoped host, PbTiO₃, with its share of any added or missing atoms. Energies have no zero-point or thermal part, and no surfaces. A cell's framework is the bonds of the cations on Ti's sites, up to 1.3 times each one's mean length. The cell counts as its phase while it keeps most of the ideal framework's bonds, gains few others, and keeps roughly its shape, so it may be tilted, distorted, or rebuilt around a dopant. Coordinations are Hoppe's effective ones. Other compounds of these elements, which weren't tried, may lie lower.", "known_errors": ["These energies have no check against measurements for such oxides.", "In four cases, finer k-meshes moved these energies by up to 1.5 meV per formula unit (6% of that difference), and HSE06's by up to 4 meV (1% of that one).", "A doped cell is one arrangement, and not an average over them. So the arrangement, and the cell's shape, can decide the sign of a change, and of a trend with the share.", "The learned potential slightly favours polar forms. Of the first 135 cells that were searched again from another seed, two ended lower, by 1 and 4 meV per formula unit. "], "a_formula_unit_could_split_into": {"perovskite PbTiO₃": 0.5, "perovskite PbZrO₃": 0.5}, "its energy over the compounds into which it could split, in meV per formula unit": {"r²SCAN+rVV10": 62.5, "PBEsol": 59.2, "LDA": 60.6, "HSE06": 73.0, "methods_agree_on_the_sign": "yes"}, "each_phase_in_r²SCAN+rVV10": {"perovskite": {"space_group": "Cc", "a_b_c_A": [4.09, 4.09, 4.012], "volume_per_formula_unit_A3": 67.11, "mean_bond_A_and_coordination": {"Pb": [2.646, 7.4], "Ti": [1.926, 4.8], "Zr": [2.079, 5.7]}, "framework's_bonds": {"ideal": 48, "lost": 0, "new": 0}, "largest_shift_from_an_ideal_site_A": 0.54, "HSE06_gap_eV": 3.75}, "perovskite PbTiO₃": {"space_group": "P4mm", "a_b_c_A": [3.875, 3.875, 4.217], "volume_per_formula_unit_A3": 63.33, "mean_bond_A_and_coordination": {"Pb": [2.623, 7.9], "Ti": [1.91, 4.7]}, "framework's_bonds": {"ideal": 24, "lost": 0, "new": 0}, "largest_shift_from_an_ideal_site_A": 0.51, "HSE06_gap_eV": 2.97}, "perovskite PbZrO₃": {"space_group": "R3c", "a_b_c_A": [4.152, 4.152, 4.153], "volume_per_formula_unit_A3": 71.61, "mean_bond_A_and_coordination": {"Pb": [2.61, 6.4], "Zr": [2.095, 5.8]}, "framework's_bonds": {"ideal": 24, "lost": 0, "new": 0}, "largest_shift_from_an_ideal_site_A": 0.51, "HSE06_gap_eV": 4.09}}, "run_times": ["a search with the learned potential PET-MAD, 3 runs (20 to 40 atoms): 65 to 273 s each on 16 vCPUs (AMD EPYC, Intel Xeon).", "PBEsol relaxation in VASP, 6 runs (40 atoms): 520 to 1,267 s each on 32 vCPUs (AMD EPYC, Intel Xeon).", "PBEsol forces on displaced atoms in VASP, 7 runs (40 atoms): 1,791 to 3,013 s each on 32 vCPUs (AMD EPYC, Intel Xeon).", "r²SCAN+rVV10 relaxation in VASP, 2 runs (40 atoms): 1,039 to 1,348 s each on 32 vCPUs (AMD EPYC).", "PBEsol permittivity and Born charges by perturbation theory in VASP, 2 runs (40 atoms): 2,597 to 3,852 s each on 32 vCPUs (AMD EPYC, Intel Xeon).", "r²SCAN+rVV10 forces on displaced atoms in VASP, 7 runs (40 atoms): 1,314 to 2,228 s each on 32 vCPUs (AMD EPYC, Intel Xeon).", "r²SCAN+rVV10 relaxation under constant forces in VASP, 6 runs (40 atoms): 1,452 to 2,731 s each on 32 vCPUs (AMD EPYC, Intel Xeon).", "r²SCAN+rVV10 levels on a fine mesh in VASP (40 atoms): 1,251 s on 32 vCPUs (AMD EPYC).", "PBEsol relaxation under constant forces in VASP, 3 runs (40 atoms): 454 to 1,280 s each on 32 vCPUs (AMD EPYC, Intel Xeon).", "PBEsol levels on a fine mesh in VASP, 2 runs (40 atoms): 631 to 793 s each on 32 vCPUs (AMD EPYC).", "LDA relaxation in VASP (40 atoms): 547 s on 32 vCPUs (Intel Xeon).", "LDA forces on displaced atoms in VASP, 2 runs (40 atoms): 1,142 to 1,946 s each on 32 vCPUs (AMD EPYC, Intel Xeon).", "LDA permittivity and Born charges by perturbation theory in VASP (40 atoms): 2,501 s on 32 vCPUs (Intel Xeon).", "LDA relaxation under constant forces in VASP, 4 runs (40 atoms): 197 to 1,289 s each on 32 vCPUs (AMD EPYC, Intel Xeon).", "LDA levels on a fine mesh in VASP (40 atoms): 765 s on 32 vCPUs (Intel Xeon).", "HSE06 single point in VASP, 3 runs (20 to 40 atoms): 475 to 1,278 s each on 32 vCPUs (AMD EPYC, Intel Xeon).", "dielectric-dependent hybrid single point in VASP (40 atoms): 1,464 s on 32 vCPUs (Intel Xeon).", "PBEsol relaxation in VASP, 5 runs (20 atoms): 95 to 377 s each on 16 vCPUs (AMD EPYC, Intel Xeon).", "PBEsol forces on displaced atoms in VASP, 3 runs (20 atoms): 807 to 1,445 s each on 16 vCPUs (AMD EPYC, Intel Xeon).", "r²SCAN+rVV10 relaxation in VASP, 2 runs (20 atoms): 641 to 903 s each on 16 vCPUs (AMD EPYC).", "PBEsol permittivity and Born charges by perturbation theory in VASP, 2 runs (20 atoms): 1,447 to 1,710 s each on 16 vCPUs (AMD EPYC).", "r²SCAN+rVV10 forces on displaced atoms in VASP, 5 runs (20 atoms): 616 to 948 s each on 16 vCPUs (AMD EPYC, Intel Xeon).", "LDA relaxation in VASP, 2 runs (20 atoms): 342 to 854 s each on 16 vCPUs (AMD EPYC).", "LDA forces on displaced atoms in VASP, 2 runs (20 atoms): 964 to 1,448 s each on 16 vCPUs (AMD EPYC).", "PBEsol levels on a fine mesh in VASP, 2 runs (20 atoms): 129 to 168 s each on 16 vCPUs (Intel Xeon)."]}